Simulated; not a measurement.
{"reaction": "NbH3Cp2 + SiF2 → NbH2(SiHF2)Cp2", "what": "Insertion in the gas: SiF2 inserts into the Nb–H bond.", "abbreviations": {"Cp": "cyclopentadienyl, C5H5"}, "about": "One reaction of two uncharged molecules in the gas. The first is a precursor for atomic layer or chemical vapour deposition, a fragment of one or the product of its earlier exchanges, and the other a co-reactant, etchant, by-product or radical that it may meet. Such reactions run where doses overlap, and are only analogues of those on a surface. The reaction was listed by rule, so the same pair may react faster in another way, and its molecules may never have been made. Each is taken as a monomer, though some, such as BH3 and many of Al's, dimerise. Formulas show which atoms are joined, and no multiple bonds.", "method": {"program": "PySCF 2.15.1, in Gaussian basis sets with density fitting. Elements beyond Kr have scalar-relativistic core potentials, and lighter ones no relativity.", "search": "The learned potential OrbMol-v2 searched each molecule's shapes, conformers and spins. It sought the path from random guesses with the bonds half made, and by drawing the free molecules together, and followed each saddle down on both sides. Isomers of one complex are taken to interconvert freely.", "structures": "The lowest few forms of each molecule and the lowest path's saddles were relaxed in ωB97X-D3(BJ), in def2-TZVP with def2-SVP on C and H. So were that path's intermediates, and the reactants' complex and the deepest one where the potential binds them by over 34 kJ/mol, in one whole spin. That functional also gave the harmonic vibrations (by finite differences), the dipoles, the Mayer bond orders and the Hirshfeld charges, whose free atoms are spherical, spin-restricted Hartree–Fock ones.", "energies": "Single points on those structures in def2-TZVPD, with no counterpoise correction. ωB97M-V is the main method, and each molecule has the spin that is lowest in it. Open shells are unrestricted, and so is a singlet saddle, pair's complex or molecule with a partly filled d shell, where ωB97X-D3(BJ) finds that lower. Those states were tested for stability only in that functional, from which the others start. The d⁰ molecules of Cr, Ru and Os were tested too, unless a doubt says otherwise, but are taken as open shells only where all four functionals prefer that by 8 kJ/mol or more, since exact exchange favours it. Other singlet molecules are restricted and untested. r²SCAN has no exact exchange, and usually puts barriers too low. Spin–orbit coupling is left out, but for the levels of free O, OH and halogen atoms, which are from separate first-order PBE0 runs in our DFT code.", "thermal_terms": "Ideal gases at 1 bar, of rigid rotors with unscaled harmonic vibrations, each in one conformer. The entropy of modes under about 100 cm⁻¹ is damped by Grimme's formula. All the methods share these terms.", "rates": "Transition-state theory from the free reactants over each saddle, with Eckart's tunnelling. That is in series with their meeting, as hard spheres 5 Å across, and with the products' parting, by detailed balance with such a meeting (or for a single product, with its falling apart at kT/h). They're forward rates, in the limit of high pressure, with any complex in a steady state. An error of 10 kJ/mol changes one eightfold at 300 °C. The shared entropies' error can be tenfold too, and isn't in the spread."}, "known_errors": ["Against measurements on small molecules, ωB97M-V missed three of our five marks. Its reaction enthalpies are off by 7 kJ/mol on average (8%) in 27 cases with no transition metal, which passed, and by 20 (24%) in 14 with one, which missed. Its 16 rates of abstraction are off threefold on average, which passed. Its 12 other rates are off twentyfold, and their changes between like cases by 106%, which missed. The worst are its only two of transition metals: Ti(NMe2)4 with NH3 is ten million times too slow, for no known reason, and Fe(CO)4 with H2, which changes spin, 20,000 times too fast. Its 20 activation energies are off by 7 kJ/mol (42%), which missed. In that order CCSD(T), which lacks that Ti case, is off by 6%, 16%, elevenfold, eightfold and 21%. Four more cases have no calculated rate. Nearly all the rates are of silanes and germanes, and none is of Mo, W, Ru, Rh or Ir, nor of an exchange between centres, a silylation, an addition to an oxo or a transfer of O.", "In 47 random cases with a rate, most of them small, a separate search from other random starts gave one over ten times higher in 1 (2%), by 300,000 times, and over ten times lower in 2.", "DFT refines only the potential's lowest saddle for a stage, unless that fails. "], "molecules": {"NbH3Cp2": {"spin": "singlet", "reacting_bonds": ["Nb–H 1.74 Å, order 0.85"], "charges_e": ["Nb +0.41"], "dipole_D": 2.47, "symmetry_number": 2}, "SiF2": {"spin": "singlet", "dipole_D": 1.09, "symmetry_number": 2}, "NbH2(SiHF2)Cp2": {"spin": "singlet", "reacting_bonds": ["Nb–Si 2.50 Å, order 0.90", "Si–H 1.49 Å, order 0.93"], "charges_e": ["Nb +0.39", "Si +0.26"], "dipole_D": 5.25, "symmetry_number": 1}}, "the_parted_bond_in_the_product": "Nb–H 3.45 Å, order 0.00", "reaction_enthalpy_at_298_K_kJ_mol": {"ωB97M-V": -195.7, "PW6B95-D3(BJ)": -214.2, "PBE0-D3(BJ)": -221.4, "r²SCAN-D4": -219.8, "range": "25.7 kJ/mol, 12% of their mean size", "signs": "agree"}, "of_which_zero_point_kJ_mol": 12.0, "reaction_entropy_at_298_K_J_mol_K": -177.1, "ωB97M-V_reaction_free_energy_at_1_bar_kJ_mol": {"100 °C": -129.3, "200 °C": -111.3, "300 °C": -93.5, "400 °C": -75.8}, "paths": [{"whole_spin": "singlet", "tries": 232, "path": "The lowest found. A lower one may exist.", "stages": [{"imaginary_mode_cm-1": "220i", "enthalpy_over_the_free_reactants_at_298_K_kJ_mol": {"ωB97M-V": 2.8, "PW6B95-D3(BJ)": -23.8, "PBE0-D3(BJ)": -23.9, "r²SCAN-D4": -28.6, "range": "31.4 kJ/mol, 159% of their mean size", "signs": "differ"}, "of_which_zero_point_kJ_mol": 6.2, "entropy_at_298_K_J_mol_K": -171.1, "parting": ["Nb–H 1.80 Å, order 0.54"], "forming": ["Nb–Si 2.81 Å, order 0.80", "Si–H 1.73 Å, order 0.39"], "charge_on_the_first_reactants_atoms_e": 0.31, "structure_Å": "Nb 0.00 0.00 0.00; C 0.88 0.45 2.19; H 1.84 0.06 2.51; C 0.65 1.72 1.58; H 1.42 2.45 1.34; C -0.74 1.86 1.33; H -1.22 2.72 0.89; C -1.38 0.68 1.81; H -2.45 0.49 1.77; C -0.38 -0.18 2.33; H -0.55 -1.16 2.78; C -0.03 -2.02 -1.37; H 0.90 -2.29 -1.86; C -1.02 -1.16 -1.88; H -0.99 -0.66 -2.85; C -2.04 -1.01 -0.89; H -2.94 -0.41 -1.00; C -1.70 -1.84 0.20; H -2.27 -1.95 1.12; C -0.43 -2.41 -0.05; H 0.13 -3.07 0.61; H 1.27 1.20 -0.43; H 1.61 -0.62 0.13; H -0.58 1.27 -1.02; F 3.34 0.83 -1.60; Si 1.76 0.80 -2.03; F 1.59 2.35 -2.52"}], "lowest_complexes_found": [{"what": "the reactants' complex", "enthalpy_over_the_free_reactants_at_298_K_kJ_mol": {"ωB97M-V": -47.7, "PW6B95-D3(BJ)": -64.0, "PBE0-D3(BJ)": -67.2, "r²SCAN-D4": -68.6, "range": "20.9 kJ/mol, 34% of their mean size", "signs": "agree"}, "entropy_at_298_K_J_mol_K": -158.7, "parting": ["Nb–H 1.80 Å, order 0.61"], "forming": ["Nb–Si 3.43 Å, order 0.31", "Si–H 1.79 Å, order 0.35"], "charge_on_the_first_reactants_atoms_e": 0.26}]}], "rates": {"°C": [100, 200, 300, 400], "log10_rate_constant_cm3_per_molecule_and_s": {"ωB97M-V": [-15.8, -15.7, -15.5, -15.4], "PW6B95-D3(BJ)": [-12.1, -12.7, -13.1, -13.4], "PBE0-D3(BJ)": [-12.1, -12.7, -13.1, -13.3], "r²SCAN-D4": [-11.5, -12.2, -12.7, -13.0], "range": [4.3, 3.5, 2.8, 2.4]}, "ωB97M-V_log10_chance_per_collision": [-6.3, -6.2, -6.1, -6.0], "ωB97M-V_limited_at_300_°C_by": "a saddle", "ωB97M-V_tunnelling_factor_at_the_highest_saddle": [1.0, 1.0, 1.0, 1.0]}, "doubts": ["A single product has to lose its energy in collisions, so at a reactor's low pressure the rate can be far lower, or the product may fall apart in another way.", "Some of these results are doubtful; see the notes after them."], "notes_on_the_results": {"doubts": ["Its highest saddle lies below the free reactants in electronic energy, where transition-state theory overstates the rate. No barrier was sought on the way into the complex before it."]}, "run_times": ["search over shapes, conformers and spins, with the learned potential OrbMol-v2, 2 runs (3 to 24 atoms): 10 to 170 s each on 4 vCPUs (AMD EPYC).", "ωB97X-D3(BJ) relaxations and vibrations, and single points in four functionals, in PySCF (24 atoms): 2,038 s on 8 vCPUs (AMD EPYC).", "ωB97X-D3(BJ) relaxations and vibrations, and single points in four functionals, in PySCF (3 atoms): 40 s on 4 vCPUs (AMD EPYC).", "search over shapes, conformers and spins, with the learned potential OrbMol-v2 (27 atoms): 269 s on 16 vCPUs (AMD EPYC).", "ωB97X-D3(BJ) relaxations and vibrations, and single points in four functionals, in PySCF, 2 runs (27 atoms): 3,013 to 5,393 s each on 16 vCPUs (AMD EPYC).", "search for a reaction's path, with the learned potential OrbMol-v2, 2 runs (27 atoms): 865 to 2,316 s each on 16 vCPUs (AMD EPYC, Intel Xeon).", "ωB97X-D3(BJ) saddle search and vibrations, and single points in four functionals, in PySCF (27 atoms): 4,188 s on 16 vCPUs (Intel Xeon).", "ωB97X-D3(BJ) relaxation of a complex, its vibrations, and single points in four functionals, in PySCF (27 atoms): 5,528 s on 16 vCPUs (Intel Xeon)."]}